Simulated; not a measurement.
{"material": "amorphous Sb₁₇Se₈₃", "family": "chalcogenide glasses", "design": {"Ge": 0, "As": 0, "Sb": 17, "Si": 0, "Ga": 0, "chalcogens": {"Se": 100}}, "nominal_atomic_percent": {"Sb": 17, "Se": 83.0}, "method": "One small cell of this glass. Two learned potentials were used, both NEPs fitted to r²SCAN-D3. The second is the first, fitted further with 1,739 structures of Sb with S, Se or Te. The second quenched this cell from the melt, at the density of its own larger glasses. The first's quench, which is also among the runs, only gave the glass's own record its density. r²SCAN-D3 in the DFT code relaxed the atoms without spin, with the volume held, and HSE06 was run on the result. A gap lies between a cell's highest filled and lowest empty levels at Γ. The gap without tail states leaves about four orbitals per hundred atoms out of each band. The formation energy is from the elements' crystals, with no correction. The quench is many orders of magnitude faster than any real melt's, and the glass has no hydrogen or pores, so a deposited film may be denser or lighter. This composition may crystallise or unmix when it is really melted. The potentials' structures are approximate, which can leave the gaps a little too narrow, and the second's haven't been compared with measurements. No glass with Sb and without Ge was compared with measurements.", "check_against_measurements": "None of these values has been checked against measurements.", "atoms_in_the_cell": {"Sb": 14, "Se": 68}, "shows_crystalline_order": false, "formation_energy_ev_per_atom": -0.022, "r2scan_gap_ev": null, "r2scan_gap_without_tail_states_ev": 1.603, "hse06_gap_ev": null, "hse06_gap_without_tail_states_ev": 2.148, "relaxation": {"converged": true, "largest_force_left_ev_per_angstrom": 0.045}, "structure_from_the_learned_potential": {"cubic_cell_side_angstrom": 13.779, "positions_angstrom": {"Sb": [[11.632, 9.692, 4.419], [11.878, 13.208, 0.366], [2.591, 5.618, 12.719], [9.145, 7.771, 2.213], [7.425, 4.026, 0.683], [4.532, 7.512, 2.439], [5.608, 3.809, 4.408], [12.892, 6.932, 2.362], [6.057, 7.664, 6.502], [7.887, 0.621, 2.914], [9.359, 5.701, 5.2], [2.585, 6.245, 5.421], [6.353, 7.27, 11.469], [8.481, 11.789, 0.188]], "Se": [[6.985, 9.627, 0.377], [13.612, 1.067, 1.513], [8.583, 2.403, 4.788], [13.088, 13.303, 11.806], [8.976, 10.176, 10.645], [2.126, 8.213, 1.551], [9.328, 8.384, 4.914], [0.34, 3.169, 11.61], [13.186, 7.664, 4.83], [12.687, 6.061, 9.364], [10.112, 12.798, 3.36], [0.487, 7.243, 8.079], [6.933, 2.73, 12.219], [2.54, 12.38, 7.56], [8.895, 13.226, 7.089], [3.648, 1.231, 4.919], [2.867, 11.735, 3.71], [8.62, 7.066, 12.911], [11.465, 9.118, 1.721], [2.136, 3.34, 8.54], [10.607, 3.165, 9.232], [11.694, 4.641, 7.762], [5.478, 10.61, 1.949], [12.941, 3.864, 13.542], [7.37, 12.273, 8.604], [13.295, 10.822, 8.694], [7.165, 12.75, 11.961], [3.654, 8.545, 4.738], [0.543, 11.58, 3.43], [5.111, 5.94, 13.42], [9.608, 2.485, 1.353], [5.689, 11.197, 7.326], [7.988, 1.617, 6.924], [7.992, 6.497, 8.046], [11.179, 10.407, 7.777], [11.96, 5.874, 12.841], [6.309, 13.007, 4.556], [2.201, 8.832, 13.044], [1.753, 2.685, 4.973], [7.119, 5.9, 3.797], [4.49, 0.711, 9.754], [0.849, 2.088, 7.035], [3.222, 0.148, 2.884], [1.994, 12.488, 0.036], [5.219, 9.206, 8.479], [0.352, 11.121, 1.099], [3.195, 6.189, 10.214], [3.392, 10.868, 12.874], [3.505, 5.108, 3.167], [4.575, 5.562, 6.955], [11.893, 1.229, 8.805], [2.548, 3.008, 12.38], [5.751, 2.538, 2.065], [10.048, 1.159, 13.262], [11.164, 13.547, 10.48], [6.962, 10.921, 3.8], [10.572, 5.558, 2.7], [12.38, 1.996, 3.238], [6.849, 5.338, 9.728], [10.263, 10.447, 12.612], [0.279, 12.259, 6.995], [2.456, 13.365, 9.717], [1.863, 8.069, 9.797], [10.402, 8.849, 9.359], [11.682, 0.218, 4.61], [6.156, 0.747, 13.208], [4.327, 2.482, 8.224], [9.808, 5.141, 12.206]]}}, "structure_relaxed_by_dft": {"cubic_cell_side_angstrom": 13.779, "positions_angstrom": {"Sb": [[12.136, 9.012, 4.119], [11.7, 13.323, 0.149], [2.667, 5.532, 13.238], [10.45, 6.859, 1.163], [7.426, 3.522, 0.303], [4.626, 7.746, 2.73], [6.247, 3.752, 4.425], [13.642, 5.549, 2.867], [6.52, 7.835, 6.468], [7.16, 13.584, 3.731], [9.628, 5.939, 5.194], [2.899, 6.306, 5.699], [5.991, 7.131, 11.686], [8.317, 11.708, 0.09]], "Se": [[7.214, 9.421, 0.686], [13.162, 1.258, 1.546], [8.68, 2.42, 4.724], [13.216, 13.03, 11.837], [9.089, 11.212, 10.338], [2.282, 8.528, 1.897], [9.625, 8.318, 4.094], [0.443, 3.268, 12.17], [13.21, 6.837, 5.107], [12.437, 6.91, 9.182], [9.368, 12.195, 4.147], [0.875, 7.178, 8.349], [6.053, 2.32, 12.179], [2.553, 12.604, 7.566], [9.153, 0.016, 7.627], [3.808, 1.331, 4.773], [2.864, 11.773, 3.585], [8.603, 7.485, 12.081], [12.46, 8.473, 1.587], [1.048, 3.621, 7.643], [11.594, 3.304, 10.069], [11.599, 4.912, 8.355], [5.527, 10.713, 1.779], [12.551, 3.9, 13.763], [7.12, 12.98, 8.621], [13.502, 10.541, 7.588], [6.634, 12.362, 11.979], [3.52, 8.713, 4.989], [0.6, 11.845, 3.234], [5.15, 5.995, 0.206], [8.855, 1.47, 0.945], [5.864, 11.417, 7.352], [8.84, 2.246, 7.088], [8.523, 6.531, 7.486], [11.19, 10.517, 7.138], [11.801, 6.005, 12.798], [5.715, 0.45, 5.924], [2.283, 8.783, 13.32], [0.966, 3.431, 3.992], [7.552, 5.824, 3.563], [3.187, 1.596, 10.039], [13.609, 2.619, 5.885], [3.631, 0.103, 2.803], [2.294, 12.513, 13.691], [5.951, 9.348, 8.535], [0.481, 11.432, 0.81], [3.377, 5.562, 10.678], [3.667, 10.57, 12.896], [3.727, 5.341, 3.379], [5.003, 5.854, 7.173], [12.811, 1.463, 9.044], [2.373, 2.981, 13.528], [5.775, 2.651, 2.123], [9.943, 1.013, 12.643], [11.66, 13.527, 10.126], [6.341, 11.033, 3.97], [11.146, 4.771, 2.601], [11.549, 1.495, 3.289], [6.796, 4.964, 10.568], [10.202, 10.656, 12.418], [0.256, 12.831, 7.071], [2.781, 12.946, 9.815], [2.343, 7.614, 10.078], [9.85, 9.586, 8.848], [11.313, 13.435, 4.727], [5.44, 0.247, 13.158], [3.148, 2.495, 7.954], [9.083, 5.259, 11.447]]}}, "notes_on_the_results": {"why_null": "Values of r2scan_gap_ev and hse06_gap_ev that aren't known to be sound are left out."}, "run_times": ["the first learned potential's quench at 0.5 K/ps in LAMMPS, 4 melts to a run, 4 runs (400 atoms): 4,212 to 4,271 s each on 4 vCPUs (AMD EPYC).", "the second learned potential's quench at 0.5 K/ps in LAMMPS, 16 melts to a run: 6,774 s on 16 vCPUs (AMD EPYC).", "the second learned potential's quench of small cells in LAMMPS, 6 cells to a run: 83 s on 8 vCPUs (Intel Xeon).", "r²SCAN-D3 relaxation of the atoms in the DFT code, 6 cells to a run: 576 s on 16 vCPUs (Intel Xeon).", "HSE06 single point, 6 cells to a run: 261 s on 16 vCPUs (Intel Xeon).", "r²SCAN-D3 single point, 6 cells to a run: 98 s on 16 vCPUs (Intel Xeon)."]}